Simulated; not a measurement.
{"material": "Pm-3m YPt₃(110) on Fd-3m Gd₂Ti₂O₇(110)", "family": "metals on semiconductors and insulators", "design": {"substrate": "Gd2Ti2O7", "film": "YPt3", "fit": 1}, "method": "One abrupt interface between two stoichiometric slabs in vacuum, at 0 K, with the film strained to the substrate. Indices are on the axes of each space group's standard setting. Each crystal was relaxed beforehand in r²SCAN+rVV10 in VASP. The learned potential PET-MAD ranked its faces and endings, and with D3 chose the arrangement, and but for magnetic metals and some other magnets set the film's thinning and inner displacements and each slab's far face, which DFT holds as they are. r²SCAN+rVV10 in our DFT code (PAW, 480 eV, dipole correction) relaxed up to 6 Å on each side of the interface, and the same atoms of each slab alone, for up to three pairs of endings. The values are those of the pair with the highest work of separation less the cost of its two cuts, which is the potential's less what the bare slabs gain in DFT. Band edges are those of the unstrained bulk crystals in HSE06, plus any spin–orbit shift from r²SCAN in VASP, lined up by the atoms' potentials in each slab's middle, and followed to the interface along any field there.", "check_against_measurements": {"summary": "The barriers were compared with published measurements on 249 pairs, whatever face was measured and with a pair's two barriers related by its measured gap, and were 0.45 eV off for electrons and 0.53 for holes (root mean square), with the largest misses on wide gaps. Their differences between two substrates under one metal beat predicting none, though for electrons only narrowly without the gaps of over 5 eV, but those between two metals on one substrate didn't: they were 0.44 eV off against 0.38, though 70% of those measured at 0.2 eV or more had the right sign. The works were compared with those of 62 pairs, mostly from liquid drops on ceramics or glass and then raised by 28% (the median by which the solid metals' calculated surface energies exceed their liquids' measured surface tensions), and were 0.76 J/m² too high on average, most of all on nitrides, SiC and diamond, and their differences were worse than predicting none (1.04 against 0.54 J/m²). The dipole is unchecked. Where two metals' barriers were calculated to differ by 0.65 eV or more, the measured difference was typically a third of that, so a ranking of metals is the calculation's, and may not hold in real contacts. The 25 electron barriers that were calculated at 0.6 eV or less, with 1.5 eV or more for holes, were 0.5 eV too low on average. About a fifth of the library was added after this comparison: most of its magnets, ordered alloys and semimetals, every crystal of over 24 atoms, and those with Pr, Nd or a noble gas. Eleven electron barriers with those metals, seven of them Cr's, were then 0.77 eV off, or 0.43 without Cr on BN, which was 2.2 eV too low. Three more were stopped unfinished.", "properties": {"electron barrier": {"bar": "missed, with an error in a change of substrate of 0.63 eV, against a bar of 0.40 and 1.31 for predicting no change", "least_change_taken_as_resolved": "0.65 eV"}, "hole barrier": {"bar": "missed, with an error in a change of substrate of 0.80 eV, against a bar of 0.40 and 1.71 for predicting no change", "least_change_taken_as_resolved": "0.8 eV"}}, "failed": {"a barrier's change between two metals on one substrate": "an error of 0.44 eV, against a bar of 0.40 and 0.38 for predicting no change", "work of separation": "an error in a change of 1.04 J/m², against a bar of 0.45 and 0.54 for predicting no change"}}, "known_limit": "Against measurements of liquid metals on crystals with a gap, this method's works of separation did worse than predicting no change. They are those of ideal, clean faces, and can be many times the measured ones, above all on diamond, SiC and nitrides. Where our DFT code holds a lanthanide's 4f shell in the core, it uses pslibrary's PAW files with an added f projector. That projector was set by agreement with VASP, so a repeat in VASP isn't wholly independent.", "warnings": ["The 4f electrons of Gd are held in the core, as for a trivalent atom, by pslibrary's PAW files with an added f projector that was set by agreement with VASP.", "Nothing tests how far the two crystals would react in time, or whether this interface could be grown. Other faces, endings or oxygen contents can give very different values."], "caution": "Some of these results are doubtful; see the notes after them.", "substrate": {"formula": "Gd2Ti2O7", "space_group": "Fd-3m", "lattice_lengths_A": [10.132, 10.132, 10.132], "face": "(110)", "cells_in_the_ending": 1, "outer_planes_before_relaxing": "O₂, GdTi at 0.3 Å, O₂ at 0.7 Å, Gd₂Ti₂O₆ at 2.1 Å (the cut goes through a plane of O₄, and leaves it partly filled, with O₂)", "on_the_relaxed_bare_face": "each element's outermost atom lies at a depth of 0.0 Å for O, 0.3 Å for Gd and 0.4 Å for Ti", "hse06_gap_eV": 4.49, "r2scan_rvv10_gap_without_spin_orbit_coupling_eV": 3.29, "spin_orbit_coupling_included": true, "bare_ionisation_energy_eV": 6.95, "bare_electron_affinity_eV": 2.46}, "film": {"formula": "YPt3", "space_group": "Pm-3m", "lattice_lengths_A": [4.088, 4.088, 4.088], "face": "(110)", "cells_in_the_ending": 1, "outer_planes_before_relaxing": "Pt, YPt at 1.4 Å, Pt₂ at 2.9 Å (the cut goes through a plane of Pt₂, and leaves it partly filled, with Pt)", "on_the_relaxed_bare_face": "each element's outermost atom lies at a depth of 0.0 Å for Pt and 1.0 Å for Y", "note": "The lattice lengths are the unstrained crystal's, and the bare levels the strained film's.", "bare_work_function_eV": 4.19}, "fit": "3 cells of YPt₃(110) on 1 of Gd₂Ti₂O₇(110), with [1-11] along [1-10], in 72.6 Å² and 180 atoms; the film is strained by +1.2% and +1.2% in the plane and −0.8% along its normal", "values": {"electron_barrier_eV": 0.69, "hole_barrier_eV": 3.8, "work_of_separation_J_per_m2": 1.31, "shortest_distance_across_A": 2.1, "interface_dipole_eV": 1.04}, "standard_errors": {"work_of_separation_J_per_m2": 0.03, "electron_barrier_eV": 0.39, "hole_barrier_eV": 0.39, "interface_dipole_eV": 0.07, "shortest_distance_across_A": 0.04}, "definitions": {"electron_barrier_eV": "The substrate's conduction edge less the Fermi level.", "hole_barrier_eV": "The Fermi level less the substrate's valence edge.", "work_of_separation_J_per_m2": "The energy to part the interface into two relaxed slabs, with the film still strained.", "shortest_distance_across_A": "The shortest distance between an atom of the substrate and one of the film.", "interface_dipole_eV": "How far joining raises the film's levels against the substrate's, from where a common vacuum level puts them.", "standard_errors": "Rough allowances for tied endings, a field in a slab, charge in r²SCAN's bands or a semimetal's gap on the k-mesh. They aren't statistical, and leave out the method's own error."}, "search": ["the learned potential PET-MAD, with D3's dispersion, relaxed 32 placings of 3 pairs of endings, and has a work of separation of 1.47 J/m² for this one", "Gd₂Ti₂O₇ ends, before relaxing and in one cell of its face, in O₂, GdTi at 0.3 Å, O₂ at 0.7 Å, Gd₂Ti₂O₆ at 2.1 Å (the cut goes through a plane of O₄, and leaves it partly filled, with O₂)", "YPt₃ ends, before relaxing and in one cell of its face, in Pt, YPt at 1.4 Å, Pt₂ at 2.9 Å (the cut goes through a plane of Pt₂, and leaves it partly filled, with Pt)", "the potential has no spin, and was given Y in place of Gd"], "other_endings": ["in the same DFT with YPt₃ ending in Pt₂, YPt at 1.4 Å, Pt₂ at 2.9 Å, which ranks 0.00 J/m² behind: electron barrier 1.48 eV, hole barrier 3.01 eV, dipole +0.90 eV and work of separation 1.25 J/m², with a bare work function of 4.83 eV for YPt₃ and Pt–O nearest across (its joined cell's furthest atom, of O, moved 0.59 Å)", "in the same DFT with YPt₃ ending in YPt, Pt₂ at 1.4 Å, YPt at 2.9 Å, which ranks 0.28 J/m² behind: electron barrier 0.46 eV, hole barrier 4.03 eV, dipole +0.37 eV and work of separation 0.98 J/m², with a bare work function of 3.28 eV for YPt₃ and Y–O nearest across (its joined cell's furthest atom, of O, moved 1.42 Å; less sure, for charge in r²SCAN's own bands and a rearranged joined cell)", "another pair of endings ties with the first, in this ranking or in the potential's alone, so its values could have come first"], "bonding": "shortest distance across 2.10 Å (Pt–O, the film's atom first); contacts within 1.17 times their covalent radii and 0.7 Å of both atoms' shortest: Pt–O 2.8 per nm² at 2.10–2.12 Å, Y–O 2.8 per nm² at 2.20–2.51 Å, Pt–Ti 1.4 per nm² at 2.70 Å, Pt–Gd 1.4 per nm² at 2.89 Å", "structure": {"cell_A": [[7.165, 0.0, 0.0], [0.0, 10.132, 0.0], [0.0, 0.0, 48.0]], "symbols": "O O Gd Ti O O Gd Gd Ti Ti O O O O O O O O O O Gd Gd Ti Ti O O O O Gd Gd Ti Ti O O O O O O O O O O Gd Gd Ti Ti O O O O Gd Gd Ti Ti O O O O O O O O O O Gd Gd Ti Ti O O O O Gd Gd Ti Ti O O O O O O O O O O Gd Gd Ti Ti O O O O Gd Gd Ti Ti O O O O O O O O O O Gd Gd Ti Ti O O O O Gd Gd Ti Ti O O O O O O O O Gd Ti O O Pt Y Pt Pt Pt Y Pt Pt Pt Y Pt Pt Pt Y Pt Pt Pt Y Pt Pt Pt Y Pt Pt Pt Y Pt Pt Pt Y Pt Pt Pt Y Pt Pt Pt Y Pt Pt Pt Y Pt Pt Pt Y Pt Pt", "substrate_atoms": 132, "positions_from_the_learned_potential_A": [[2.02, 7.67, 7.03], [5.14, 7.67, 7.03], [7.16, 9.12, 7.36], [3.58, 8.65, 7.38], [5.0, 0.04, 7.56], [2.17, 0.04, 7.56], [5.36, 6.44, 9.01], [1.81, 6.44, 9.01], [5.28, 1.11, 9.06], [1.88, 1.1, 9.06], [7.16, 7.86, 9.04], [3.58, 5.24, 8.98], [3.58, 1.97, 8.97], [0.0, 0.84, 8.7], [3.58, 8.11, 9.1], [7.16, 4.92, 8.91], [5.14, 10.13, 10.5], [5.71, 2.63, 10.28], [1.45, 2.63, 10.29], [2.02, 10.12, 10.5], [3.58, 3.73, 10.48], [0.0, 8.75, 10.98], [3.58, 8.81, 10.95], [0.0, 3.93, 10.46], [2.13, 7.63, 11.14], [1.45, 5.11, 11.1], [5.72, 5.11, 11.1], [5.04, 7.63, 11.14], [1.73, 1.42, 12.56], [5.43, 1.41, 12.56], [1.81, 6.25, 12.57], [5.38, 6.26, 12.57], [3.58, 2.61, 12.48], [7.16, 0.07, 12.6], [7.16, 7.16, 12.59], [3.58, 5.59, 12.61], [7.16, 3.01, 12.55], [3.58, 9.74, 12.55], [1.46, 5.07, 14.01], [2.12, 7.6, 14.01], [5.04, 7.6, 14.01], [5.7, 5.07, 14.01], [0.0, 8.87, 14.34], [3.58, 3.8, 14.34], [0.0, 3.8, 14.34], [3.58, 8.87, 14.34], [5.7, 2.53, 14.67], [5.04, 0.0, 14.67], [2.12, 0.0, 14.67], [1.46, 2.53, 14.67], [5.37, 6.33, 16.13], [1.79, 6.33, 16.13], [5.37, 1.27, 16.13], [1.79, 1.27, 16.13], [0.0, 7.6, 16.13], [3.58, 5.07, 16.13], [3.58, 2.07, 16.13], [0.0, 0.47, 16.13], [3.58, 8.07, 16.13], [0.0, 4.6, 16.13], [5.04, 0.0, 17.59], [5.7, 2.53, 17.59], [1.46, 2.53, 17.59], [2.12, 0.0, 17.59], [3.58, 3.8, 17.92], [0.0, 8.87, 17.92], [3.58, 8.87, 17.92], [0.0, 3.8, 17.92], [2.12, 7.6, 18.25], [1.46, 5.07, 18.25], [5.7, 5.07, 18.25], [5.04, 7.6, 18.25], [1.79, 1.27, 19.71], [5.37, 1.27, 19.71], [1.79, 6.33, 19.71], [5.37, 6.33, 19.71], [3.58, 2.53, 19.71], [0.0, 0.0, 19.71], [0.0, 7.13, 19.71], [3.58, 5.53, 19.71], [0.0, 3.0, 19.71], [3.58, 9.66, 19.71], [1.46, 5.07, 21.17], [2.12, 7.6, 21.17], [5.04, 7.6, 21.17], [5.7, 5.07, 21.17], [0.0, 8.87, 21.5], [3.58, 3.8, 21.5], [0.0, 3.8, 21.5], [3.58, 8.87, 21.5], [5.7, 2.53, 21.83], [5.04, 0.0, 21.83], [2.12, 0.0, 21.83], [1.46, 2.53, 21.83], [5.31, 6.45, 23.22], [1.82, 6.45, 23.19], [5.41, 1.2, 23.23], [1.79, 1.21, 23.23], [7.16, 7.65, 23.34], [3.56, 5.11, 23.25], [3.59, 2.08, 23.25], [0.01, 0.5, 23.26], [3.56, 8.07, 23.31], [0.03, 4.7, 23.32], [5.06, 0.03, 24.75], [5.73, 2.57, 24.68], [1.47, 2.57, 24.71], [2.16, 0.04, 24.73], [3.6, 3.65, 24.86], [7.14, 8.81, 25.29], [3.6, 9.03, 25.3], [0.02, 3.74, 24.91], [2.07, 7.7, 25.59], [1.57, 5.05, 25.5], [5.53, 5.07, 25.33], [5.04, 7.68, 25.5], [1.86, 1.28, 26.78], [5.42, 1.33, 26.81], [1.68, 6.31, 26.79], [5.38, 6.23, 26.7], [3.66, 2.75, 26.8], [0.05, 0.13, 26.85], [7.09, 7.05, 26.94], [3.53, 6.1, 27.26], [7.13, 3.08, 26.74], [3.62, 9.94, 26.92], [1.38, 5.21, 28.56], [5.68, 4.91, 28.11], [3.43, 4.14, 28.49], [0.02, 3.6, 28.47], [5.93, 2.26, 28.9], [1.65, 2.57, 28.64], [5.34, 0.03, 40.97], [5.67, 7.39, 40.0], [3.22, 9.13, 39.75], [0.93, 8.21, 38.46], [5.77, 9.86, 38.37], [3.36, 9.03, 36.96], [5.77, 7.32, 37.05], [5.74, 9.88, 35.56], [0.96, 8.19, 35.56], [5.76, 7.32, 34.19], [3.36, 8.99, 34.07], [1.0, 8.16, 32.7], [5.65, 9.88, 32.71], [3.28, 9.09, 31.07], [5.68, 7.48, 31.4], [0.65, 8.49, 30.02], [0.57, 3.41, 40.97], [0.9, 0.64, 40.0], [5.61, 2.38, 39.75], [3.32, 1.46, 38.46], [0.99, 3.1, 38.37], [5.75, 2.27, 36.96], [1.0, 0.57, 37.05], [0.97, 3.12, 35.56], [3.35, 1.43, 35.56], [0.97, 0.59, 34.21], [5.77, 2.27, 34.08], [3.38, 1.38, 32.75], [0.94, 3.13, 32.6], [5.6, 2.2, 31.06], [0.74, 0.58, 31.48], [2.69, 1.79, 30.29], [2.95, 6.78, 40.97], [3.28, 4.01, 40.0], [0.83, 5.75, 39.75], [5.71, 4.84, 38.46], [3.38, 6.48, 38.37], [0.97, 5.65, 36.96], [3.39, 3.94, 37.05], [3.35, 6.5, 35.56], [5.74, 4.81, 35.56], [3.36, 3.96, 34.2], [1.02, 5.63, 34.0], [5.82, 4.79, 32.73], [3.37, 6.55, 32.63], [1.1, 5.81, 30.86], [3.34, 4.09, 31.43], [5.6, 5.11, 30.2]], "relaxed_positions_A": [[2.02, 7.67, 7.03], [5.14, 7.67, 7.03], [7.16, 9.12, 7.36], [3.58, 8.65, 7.38], [5.0, 0.04, 7.56], [2.17, 0.04, 7.56], [5.36, 6.44, 9.01], [1.81, 6.44, 9.01], [5.28, 1.11, 9.06], [1.88, 1.1, 9.06], [7.16, 7.86, 9.04], [3.58, 5.24, 8.98], [3.58, 1.97, 8.97], [0.0, 0.84, 8.7], [3.58, 8.11, 9.1], [7.16, 4.92, 8.91], [5.14, 10.13, 10.5], [5.71, 2.63, 10.28], [1.45, 2.63, 10.29], [2.02, 10.12, 10.5], [3.58, 3.73, 10.48], [0.0, 8.75, 10.98], [3.58, 8.81, 10.95], [0.0, 3.93, 10.46], [2.13, 7.63, 11.14], [1.45, 5.11, 11.1], [5.72, 5.11, 11.1], [5.04, 7.63, 11.14], [1.73, 1.42, 12.56], [5.43, 1.41, 12.56], [1.81, 6.25, 12.57], [5.38, 6.26, 12.57], [3.58, 2.61, 12.48], [7.16, 0.07, 12.6], [7.16, 7.16, 12.59], [3.58, 5.59, 12.61], [7.16, 3.01, 12.55], [3.58, 9.74, 12.55], [1.46, 5.07, 14.01], [2.12, 7.6, 14.01], [5.04, 7.6, 14.01], [5.7, 5.07, 14.01], [0.0, 8.87, 14.34], [3.58, 3.8, 14.34], [0.0, 3.8, 14.34], [3.58, 8.87, 14.34], [5.7, 2.53, 14.67], [5.04, 0.0, 14.67], [2.12, 0.0, 14.67], [1.46, 2.53, 14.67], [5.37, 6.33, 16.13], [1.79, 6.33, 16.13], [5.37, 1.27, 16.13], [1.79, 1.27, 16.13], [0.0, 7.6, 16.13], [3.58, 5.07, 16.13], [3.58, 2.07, 16.13], [0.0, 0.47, 16.13], [3.58, 8.07, 16.13], [0.0, 4.6, 16.13], [5.04, 0.0, 17.59], [5.7, 2.53, 17.59], [1.46, 2.53, 17.59], [2.12, 0.0, 17.59], [3.58, 3.8, 17.92], [0.0, 8.87, 17.92], [3.58, 8.87, 17.92], [0.0, 3.8, 17.92], [2.12, 7.6, 18.25], [1.46, 5.07, 18.25], [5.7, 5.07, 18.25], [5.04, 7.6, 18.25], [1.79, 1.27, 19.71], [5.37, 1.27, 19.71], [1.79, 6.33, 19.71], [5.37, 6.33, 19.71], [3.58, 2.53, 19.71], [0.0, 0.0, 19.71], [0.0, 7.13, 19.71], [3.58, 5.53, 19.71], [0.0, 3.0, 19.71], [3.58, 9.66, 19.71], [1.46, 5.07, 21.17], [2.12, 7.6, 21.17], [5.04, 7.6, 21.17], [5.7, 5.07, 21.17], [0.0, 8.87, 21.5], [3.58, 3.8, 21.5], [0.0, 3.8, 21.5], [3.58, 8.87, 21.5], [5.7, 2.53, 21.83], [5.04, 0.0, 21.83], [2.12, 0.0, 21.83], [1.46, 2.53, 21.83], [5.31, 6.46, 23.28], [1.82, 6.45, 23.29], [5.39, 1.2, 23.27], [1.78, 1.2, 23.26], [7.16, 7.66, 23.35], [3.56, 5.1, 23.27], [3.59, 2.05, 23.26], [0.01, 0.51, 23.25], [3.56, 8.09, 23.29], [0.03, 4.64, 23.32], [5.05, 0.02, 24.74], [5.73, 2.54, 24.71], [1.46, 2.54, 24.72], [2.15, 0.02, 24.74], [3.6, 3.63, 24.91], [7.14, 8.82, 25.32], [3.58, 9.0, 25.31], [0.01, 3.72, 24.96], [2.08, 7.67, 25.54], [1.55, 5.05, 25.49], [5.56, 5.06, 25.34], [5.03, 7.66, 25.46], [1.86, 1.28, 26.91], [5.42, 1.33, 26.91], [1.67, 6.28, 26.82], [5.39, 6.22, 26.72], [3.65, 2.76, 26.88], [0.05, 0.11, 26.93], [7.1, 7.06, 26.9], [3.54, 6.08, 27.21], [7.14, 3.09, 26.77], [3.62, 9.89, 26.92], [1.38, 5.26, 28.53], [5.7, 4.94, 28.1], [3.44, 4.17, 28.59], [0.02, 3.63, 28.54], [5.96, 2.27, 28.95], [1.62, 2.63, 28.73], [5.33, 0.09, 41.01], [5.66, 7.45, 40.04], [3.21, 9.19, 39.79], [0.92, 8.27, 38.5], [5.76, 9.91, 38.41], [3.35, 9.09, 37.0], [5.76, 7.38, 37.09], [5.73, 9.93, 35.61], [0.95, 8.25, 35.6], [5.75, 7.38, 34.22], [3.35, 9.04, 34.11], [0.99, 8.21, 32.72], [5.63, 9.93, 32.76], [3.3, 9.12, 31.15], [5.68, 7.5, 31.45], [0.62, 8.53, 30.08], [0.55, 3.46, 41.01], [0.88, 0.69, 40.04], [5.6, 2.43, 39.79], [3.31, 1.52, 38.5], [0.98, 3.16, 38.41], [5.74, 2.33, 37.0], [0.99, 0.63, 37.09], [0.95, 3.18, 35.61], [3.34, 1.49, 35.6], [0.95, 0.64, 34.24], [5.77, 2.33, 34.12], [3.38, 1.44, 32.81], [0.94, 3.18, 32.65], [5.62, 2.23, 31.12], [0.74, 0.61, 31.52], [2.71, 1.83, 30.35], [2.94, 6.84, 41.01], [3.27, 4.07, 40.04], [0.82, 5.81, 39.79], [5.7, 4.89, 38.5], [3.37, 6.54, 38.41], [0.96, 5.71, 37.0], [3.37, 4.0, 37.09], [3.34, 6.56, 35.61], [5.73, 4.87, 35.6], [3.36, 4.02, 34.24], [1.02, 5.69, 34.05], [5.84, 4.83, 32.76], [3.36, 6.6, 32.69], [1.1, 5.86, 30.94], [3.35, 4.16, 31.48], [5.66, 5.1, 30.21]], "largest_force_eV_per_A": 0.064}, "notes_on_the_results": {"warnings": ["Gd₂Ti₂O₇'s bare levels, and so the dipole, are those of its partly filled plane, and may be far from a real surface's. So may the line-up, where the crystals hardly bond."]}, "run_times": ["structure search with the learned potential PET-MAD and D3 (180 atoms): 677 s on 16 vCPUs (AMD EPYC).", "r²SCAN+rVV10 potentials and edges of a bulk crystal in our DFT code (22 atoms): 9 s on 16 vCPUs (AMD EPYC).", "HSE06 band edges of a bulk crystal in our DFT code (22 atoms): 91 s on 60 vCPUs (AMD EPYC).", "r²SCAN+rVV10 relaxation of a slab in our DFT code, 8 runs (132 to 180 atoms): 854 to 6,824 s each on 16 vCPUs (AMD EPYC, Intel Xeon).", "r²SCAN+rVV10 single point of a slab in our DFT code, 3 runs (180 atoms): 1,979 to 4,368 s each on 60 vCPUs (Intel Xeon).", "r²SCAN+rVV10 single point of a slab in our DFT code (132 atoms): 787 s on 16 vCPUs (AMD EPYC).", "r²SCAN+rVV10 relaxation of a slab in our DFT code, 3 runs (48 atoms): 46 to 51 s each on 16 vCPUs (AMD EPYC, Intel Xeon).", "r²SCAN+rVV10 single point of a slab in our DFT code, 3 runs (48 atoms): 54 to 108 s each on 16 vCPUs (AMD EPYC)."]}